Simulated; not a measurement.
{"formula": "RaSe2F10", "space_group": "C2/c", "property": "Bader charges", "method": {"name": "r²SCAN+rVV10, with Bader's analysis of the density", "program": "our DFT code", "known_error": "In our tests on over 100 crystals, our DFT code's and VASP's mean charges of an element differed by 0.01 e in the median, and by about 0.3 e at most, in perchlorates, where our DFT code's match a calculation with all the electrons."}, "notes": ["Sites are numbered by element in the order of the structure's list, and are given only where an element's atoms differ by 0.05 e or more.", "A Bader charge is not an oxidation state: in a salt it's usually smaller, and in an alloy it also counts how the atoms share the space.", "Our own script averages the atoms' charges, and gives any maximum of the density on a bond between two like atoms of a non-metal or metalloid to those atoms.", "The values leave out spin–orbit coupling.", "The remaining notes are on the crystal's structure and ground state.", "Nearly all the compounds of Ra from which the hull is built are copies of like elements' compounds, so a missing competing phase is likelier than usual.", "The gap of a halide in r²SCAN+rVV10 is typically 25 to 35% too narrow, by our tests."], "structure": {"cell": {"a": 16.484, "b": 4.784, "c": 10.347, "beta": 113.35}, "sites": [["Ra", "4e", 0, 0.0319, 0.25], ["Se", "8f", 0.1579, 0.4112, 0.5743], ["F", "8f", 0.0569, 0.2426, 0.5471], ["F", "8f", 0.0836, 0.4538, 0.8863], ["F", "8f", 0.1125, 0.3142, 0.1513], ["F", "8f", 0.173, 0.0898, 0.4832], ["F", "8f", 0.1959, 0.2294, 0.7392]], "relaxed_in": "r²SCAN+rVV10", "starting_structure": "a guess, made by putting other elements into another crystal's structure, with its cell estimated from like compounds, by learned potentials and a fit to DFT's volumes"}, "values": {"mean_charges_e": {"Ra": 1.82, "Se": 2.45, "F": -0.67}, "charges_of_unlike_sites_e": {"F1": -0.65, "F2": -0.71, "F3": -0.67, "F4": -0.68, "F5": -0.64}, "mean_basin_volumes_Å3": {"Ra": 26.1, "Se": 11.7, "F": 13.8}}, "ground_state": {"method": "r²SCAN+rVV10", "program": "our DFT code", "energy_above_hull_meV_per_atom": 0, "magnetic_order": "none"}, "run_times": {"this_property": ["Our DFT code, r²SCAN+rVV10 single point with Bader charges (26 atoms, 108 k-points): 37 s on 16 vCPUs (Intel Xeon)."]}}